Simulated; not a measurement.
{"subject": "Segregation of N in place of O, at charge -1, to the (100) twin boundary of HfO2 (monoclinic)", "series": ["Guests in place of O at the (100) twin boundary of HfO2 (monoclinic), in which the guest or its charge changes", "N in place of O, at charge -1, at the grain boundaries of HfO2 (monoclinic), in which the boundary changes"], "method": "Plane-wave PAW r²SCAN, at a cutoff of 540 eV, with no spin–orbit coupling, zero-point energy or entropy. The periodic cell has 288 sites and one guest for every 1.10 nm² of the boundary, 10.6 Å from its images. Its size is fixed, and its second boundary is 15.1 Å away. The learned potential PET-MAD proposed forms at the boundary from 33 starts, and another from 30 more. r²SCAN relaxed 4 of those forms, mostly the likeliest to be lowest, and then 3 distortions of its lowest. The perfect crystal, in a cell of 240 sites, was searched likewise. Throughout, the perfect crystal included, the guest replaces one O atom. It may prefer another sort of site, which isn't compared here. A guest beside a vacancy wasn't tried, and a large one may lie lower there. Relaxations ran to 0.015 eV/Å, looser than the program's default, on 2 k-points with a Gaussian smearing of 0.01 eV. Each energy is a single point, with a search for lower electronic states, extrapolated to no smearing. The other cells' meshes are about as dense. The other methods are such single points on r²SCAN's lowest structures, scaled to their own volume of HfO2: HSE06 (510 eV, lengths × 1), DD-PBE0 (510 eV, lengths × 1.001) and PBEsol (510 eV, lengths × 0.9974). DD-PBE0 is the dielectric-dependent hybrid, with 22.0% of exact exchange, from r²SCAN's ε∞ of the crystal. The hybrids' search is the program's lighter one, without its test of stability. The cell's charge is fixed, on a uniform background. No energy or level is corrected for its images, whose effect only partly cancels between sites, and the boundary has no space charge of its own. Levels are one-electron energies, averaged over the k-points and counted from the perfect crystal's valence edge in the same method. Up to four near the gap are listed, if they lie in it or have a fifth of their weight near the guest. Neighbours are an element's atoms up to 1.25 times as far as its nearest. A segregation energy is a form's energy less that of the guest's lowest form in the perfect crystal, so a negative one means that the boundary binds it. For that, the perfect crystal's form was copied to places in the middle of a grain of the same cell and relaxed there, and their mean is the zero. The other methods take one copy, and are corrected by how far that lies from the mean in r²SCAN. Whether the guest would dissolve or precipitate isn't tested.", "known_errors": "In our tests on 5 cases in oxides, twice the area moved the lowest segregation energy by 0.07 eV on average (12% of the mean size, and at most 0.29 eV). Harder searches on other potentials found a form over 0.05 eV lower, in the bulk or at the boundary, in none of 12 random cases.", "lab_check": "Our segregation energies in oxides have no lab check, as we found no usable measurement.", "clean_boundary": {"method": "r²SCAN", "crystal": "monoclinic", "disorientation_deg": 180.0, "energy_J_m2": 0.073, "excess_volume_A": 0.02, "work_of_separation_J_m2": 3.77, "roomiest_hole_radius_A": 2.03, "roomiest_hole_radius_in_the_bulk_A": 2.03, "repeat_in_coincidence_cells": 1, "found_by": "A search of 1,603 trials on interatomic potentials, ranked by the learned PET-MAD, varied the grains' slide, the boundary's number of atoms and its repeat, at the crystal's composition. r²SCAN relaxed the lowest candidates, and this is the lowest of those that ended soundly, or the simplest that ties with it."}, "gap_of_the_perfect_crystal_eV": {"r²SCAN": 4.59, "HSE06": 5.68, "DD-PBE0": 6.15, "PBEsol": 4.0}, "in_the_perfect_crystal": [{"form": "in place of O", "r²SCAN": {"site_without_the_guest": {"neighbours": "4 Hf at a mean 2.20 Å and 8 O at a mean 2.75 Å", "Voronoi_volume_A3": 12.2}, "guest_to_neighbours_A": {"Hf": [2.1, 2.12, 2.15, 2.17], "O": [2.57, 2.63, 2.68, 2.71, 2.77, 2.96, 2.98, 3.02]}, "guest_Voronoi_volume_A3": 12.0, "largest_move_of_the_host_A": 0.08, "guest_Bader_charge_e": -1.76, "levels": [{"eV": 0.08, "filling": 1.0, "share_on_the_guest": 0.38, "share_within_3.2_A": 0.63}, {"eV": 0.22, "filling": 1.0, "share_on_the_guest": 0.46, "share_within_3.2_A": 0.76}, {"eV": 0.36, "filling": 1.0, "share_on_the_guest": 0.47, "share_within_3.2_A": 0.82}]}}, {"form": "in place of O", "r²SCAN": {"site_without_the_guest": {"neighbours": "3 Hf at a mean 2.08 Å and 9 O at a mean 2.80 Å", "Voronoi_volume_A3": 13.2}, "guest_to_neighbours_A": {"Hf": [1.99, 2.0, 2.07], "O": [2.6, 2.62, 2.85, 2.85, 2.87, 2.88, 2.95, 2.96, 3.04, 3.23]}, "guest_Voronoi_volume_A3": 13.3, "largest_move_of_the_host_A": 0.09, "guest_Bader_charge_e": -1.67, "levels": [{"eV": 0.14, "filling": 1.0, "share_on_the_guest": 0.45, "share_within_3.2_A": 0.75}, {"eV": 0.53, "filling": 1.0, "share_on_the_guest": 0.51, "share_within_3.2_A": 0.82}, {"eV": 0.89, "filling": 1.0, "share_on_the_guest": 0.58, "share_within_3.2_A": 0.9}], "above_the_lowest_eV": 0.52}}], "in_a_grains_middle": [{"form": "in place of O", "r²SCAN": {"site_without_the_guest": {"neighbours": "4 Hf at a mean 2.20 Å and 8 O at a mean 2.75 Å", "Voronoi_volume_A3": 12.2}, "guest_to_neighbours_A": {"Hf": [2.1, 2.12, 2.15, 2.17], "O": [2.58, 2.63, 2.68, 2.7, 2.76, 2.97, 2.98, 3.02]}, "guest_Voronoi_volume_A3": 12.0, "largest_move_of_the_host_A": 0.08, "guest_Bader_charge_e": -1.76, "levels": [{"eV": 0.18, "filling": 1.0, "share_on_the_guest": 0.38, "share_within_3.2_A": 0.64}, {"eV": 0.31, "filling": 1.0, "share_on_the_guest": 0.45, "share_within_3.2_A": 0.76}, {"eV": 0.46, "filling": 1.0, "share_on_the_guest": 0.47, "share_within_3.2_A": 0.82}], "copies_from_their_mean_eV": [0.0, 0.0, 0.0, 0.0]}, "HSE06": {"levels": [{"eV": 0.28, "filling": 1.0, "share_on_the_guest": 0.43, "share_within_3.2_A": 0.7}, {"eV": 0.43, "filling": 1.0, "share_on_the_guest": 0.49, "share_within_3.2_A": 0.79}, {"eV": 0.58, "filling": 1.0, "share_on_the_guest": 0.5, "share_within_3.2_A": 0.84}]}}], "at_the_boundary": [{"form": "in place of O, 0.3 Å from the plane (the tightest site)", "such_places_per_nm2": 14.58, "r²SCAN": {"site_without_the_guest": {"neighbours": "4 Hf at a mean 2.20 Å and 8 O at a mean 2.75 Å", "Voronoi_volume_A3": 12.3}, "guest_to_neighbours_A": {"Hf": [2.12, 2.13, 2.13, 2.17], "O": [2.57, 2.68, 2.69, 2.7, 2.7, 2.98, 2.98, 3.01]}, "guest_Voronoi_volume_A3": 12.1, "largest_move_of_the_host_A": 0.08, "guest_Bader_charge_e": -1.76, "levels": [{"eV": 0.01, "filling": 1.0, "share_on_the_guest": 0.07, "share_within_3.2_A": 0.21}, {"eV": 0.11, "filling": 1.0, "share_on_the_guest": 0.31, "share_within_3.2_A": 0.55}, {"eV": 0.32, "filling": 1.0, "share_on_the_guest": 0.47, "share_within_3.2_A": 0.8}, {"eV": 0.42, "filling": 1.0, "share_on_the_guest": 0.45, "share_within_3.2_A": 0.79}], "segregation_energy_eV": -0.05}, "HSE06": {"levels": [{"eV": 0.21, "filling": 1.0, "share_on_the_guest": 0.4, "share_within_3.2_A": 0.67}, {"eV": 0.44, "filling": 1.0, "share_on_the_guest": 0.5, "share_within_3.2_A": 0.82}, {"eV": 0.54, "filling": 1.0, "share_on_the_guest": 0.48, "share_within_3.2_A": 0.82}]}}, {"form": "in place of O, 2.2 Å from the plane", "such_places_per_nm2": 14.58, "r²SCAN": {"site_without_the_guest": {"neighbours": "3 Hf at a mean 2.08 Å and 9 O at a mean 2.79 Å", "Voronoi_volume_A3": 13.2}, "guest_to_neighbours_A": {"Hf": [2.0, 2.01, 2.05], "O": [2.6, 2.62, 2.84, 2.84, 2.86, 2.88, 2.95, 2.96, 3.03]}, "guest_Voronoi_volume_A3": 13.3, "largest_move_of_the_host_A": 0.1, "guest_Bader_charge_e": -1.66, "levels": [{"eV": 0.27, "filling": 1.0, "share_on_the_guest": 0.43, "share_within_3.2_A": 0.73}, {"eV": 0.57, "filling": 1.0, "share_on_the_guest": 0.51, "share_within_3.2_A": 0.83}, {"eV": 0.98, "filling": 1.0, "share_on_the_guest": 0.57, "share_within_3.2_A": 0.9}], "segregation_energy_eV": 0.51}}, {"form": "in place of O, 2.9 Å from the plane (the roomiest site)", "such_places_per_nm2": 14.58, "r²SCAN": {"site_without_the_guest": {"neighbours": "3 Hf at a mean 2.08 Å and 9 O at a mean 2.80 Å", "Voronoi_volume_A3": 13.2}, "guest_to_neighbours_A": {"Hf": [1.99, 2.0, 2.08], "O": [2.61, 2.62, 2.84, 2.85, 2.86, 2.88, 2.95, 2.99, 3.02, 3.24]}, "guest_Voronoi_volume_A3": 13.3, "largest_move_of_the_host_A": 0.09, "guest_Bader_charge_e": -1.66, "levels": [{"eV": 0.23, "filling": 1.0, "share_on_the_guest": 0.45, "share_within_3.2_A": 0.75}, {"eV": 0.62, "filling": 1.0, "share_on_the_guest": 0.51, "share_within_3.2_A": 0.82}, {"eV": 1.0, "filling": 1.0, "share_on_the_guest": 0.58, "share_within_3.2_A": 0.9}], "segregation_energy_eV": 0.52}}], "lowest_form": {"segregation_energy_eV": {"r²SCAN": -0.05, "HSE06": -0.05, "DD-PBE0": -0.05, "PBEsol": -0.05}, "agreement": "In r²SCAN, HSE06, DD-PBE0 and PBEsol the value is within 0.05 eV of zero."}, "structure": {"about": "The lowest form at the boundary, relaxed in r²SCAN, in Å, from the guest outwards. The boundary is normal to z.", "cell": [[10.363, 5.295, 0.0], [0.0, 10.59, 0.0], [0.0, 0.0, 30.297]], "atoms": "N 0.00 0.00 0.00; Hf -1.48 1.26 -0.84; Hf 1.04 1.27 1.35; Hf 1.45 -1.31 -0.85; Hf -1.07 -1.32 1.34; O 0.38 -0.41 2.50; O -0.04 -2.68 -0.03; O -0.04 2.69 -0.02; O -2.65 -0.01 0.52; O 2.64 0.02 0.55; O -2.21 -0.43 -1.95; O 0.42 -1.30 -2.64; O -0.47 1.36 -2.65; O -0.43 2.24 2.45; O 2.98 -0.41 -1.93; O 2.15 2.23 -1.94; O 2.55 -2.63 0.53; O 2.56 2.65 0.51; O -2.62 2.64 0.53; O -2.62 -2.65 0.51; Hf -1.10 -0.41 -3.66; O -0.42 -3.05 2.44; Hf 3.65 1.30 -0.87; Hf -3.69 -1.34 -0.88; O -2.18 -1.30 3.13; O 2.16 1.32 3.14; O 2.13 -3.08 -1.93; O -3.05 2.22 -1.93; Hf 1.49 3.95 -0.87; Hf -1.10 3.95 1.38; Hf 1.06 -3.99 1.38; Hf -1.53 -4.00 -0.88; Hf 1.05 2.24 -3.66; Hf 1.50 -0.40 4.17; Hf 4.09 -1.34 1.38; Hf -4.12 1.30 1.37; O 3.01 -1.31 3.14; O -3.04 1.34 3.13; O -3.04 -3.07 -1.94; O -0.47 -3.95 -2.64; O 0.42 4.00 -2.63; Hf 1.06 -3.05 -3.65; Hf -1.53 2.24 4.16; O 0.02 0.81 -5.07; O -0.06 0.96 5.06; O 2.53 0.95 -4.54; O 0.00 -5.29 -0.02; O 0.03 -1.69 5.06; O -2.66 0.95 -4.55; Hf -1.52 -3.04 4.15; O -0.06 -1.84 -5.07; O -4.79 -0.41 2.44; O 0.39 4.89 2.44; O 2.15 -3.96 3.13; Hf 4.08 -0.41 -3.65; O -2.57 -1.70 -4.55; O 2.61 -1.70 -4.54; O -2.18 3.99 3.14; Hf -3.68 -0.41 4.16; O 4.73 1.34 -2.63; O -4.78 -1.31 -2.63; O 5.14 -2.64 -0.02; O 5.15 2.65 -0.02; O 4.75 2.24 2.44; Hf 4.08 3.95 1.38; O -3.03 -3.95 3.12; O 3.00 3.98 3.13; Hf -4.11 -3.99 1.37; O -2.59 -5.30 0.52; O 2.58 5.30 0.52; Hf -4.12 2.24 -3.65; Hf 3.64 2.23 4.16; O 2.99 4.88 -1.94; Hf 1.49 -0.48 -5.92; O -0.06 3.46 -5.07; O -2.57 0.81 5.57; O 0.02 3.61 5.05; O 2.62 0.82 5.59; Hf -4.13 -3.06 -3.67; Hf 3.65 -3.06 4.17; O -2.57 3.60 -4.54; O 2.61 3.60 -4.55; O 2.54 -1.84 5.58; O -2.19 -5.72 -1.94; O -2.64 -1.83 5.57; Hf -1.53 2.17 -5.92; Hf -1.09 -0.47 6.43; Hf 1.50 4.89 4.17; O -0.06 -4.34 5.05; O 0.01 -4.48 -5.07; O -2.66 -4.34 -4.54; Hf -1.53 -3.12 -5.92; Hf -1.10 -5.71 -3.67; Hf 1.06 2.18 6.43; Hf -3.69 -0.47 -5.92; O 2.54 3.46 5.57; O -2.64 3.46 5.57; Hf 1.06 -3.12 6.43; O 5.12 0.96 5.05; O -5.17 0.81 -5.06; Hf 3.65 2.17 -5.92; O -2.18 0.42 -6.98; Hf 4.08 4.89 -3.67; O 5.16 5.30 -0.02; O -5.16 -5.29 -0.03; O -5.15 -1.69 5.05; O 5.12 -1.84 -5.06; O 0.41 0.43 7.49; Hf 3.64 6.61 -0.88; O -2.57 -4.48 5.57; O 3.00 0.42 -6.97; Hf 3.65 -3.12 -5.92; O 2.14 -2.23 -6.97; Hf 4.09 -0.47 6.43; Hf -3.68 -6.66 -0.88; O 0.42 -0.46 -7.68; Hf 1.49 4.82 -5.92; O -0.44 -2.22 7.49; O -4.78 -5.71 2.44; O 2.14 3.07 -6.97; O -3.04 -2.23 -6.98; Hf -4.12 2.18 6.43; Hf -3.68 -5.70 4.17; O 5.12 3.46 -5.07; O -0.46 2.19 -7.68; O -0.45 3.08 7.48; O 2.53 6.25 -4.55; O -3.04 3.07 -6.97; Hf -4.12 -3.12 6.42; O -0.46 -3.11 -7.68; O -2.17 -0.46 8.18; O -5.17 -4.48 -5.06; O -4.77 -6.60 -2.63; O 4.72 6.64 -2.63; O 2.61 6.11 5.57; Hf -1.10 -5.76 6.42; O 3.01 -0.46 8.19; O 2.14 2.19 8.19; O -2.18 -4.88 -6.97; Hf -1.10 0.43 -8.71; O -4.77 0.42 7.48; O 0.41 -4.87 7.48; O -3.04 2.19 8.18; O 2.14 -3.10 8.18; Hf 4.09 4.82 6.42; Hf 1.06 -2.21 -8.71; O -4.77 -0.46 -7.68; Hf -3.69 -5.77 -5.92; O 0.41 4.84 -7.68; O 4.74 -2.22 7.48; O 4.75 7.53 2.44; O -3.04 -3.10 8.18; O 4.73 2.19 -7.68; Hf 1.06 3.08 -8.71; Hf 1.50 0.44 9.22; O 4.74 3.07 7.48; O 3.00 5.72 -6.97; O 5.12 6.25 5.05; Hf -1.53 -2.21 9.22; Hf 4.08 0.43 -8.71; Hf -1.53 3.09 9.21; Hf -4.13 -2.21 -8.71; Hf -3.69 0.44 9.21; O -2.57 -0.85 -9.59; O 3.01 4.84 8.18; O 2.61 -0.85 -9.59; Hf -1.10 -4.86 -8.71; O -5.15 -6.99 5.05; O 2.53 1.80 -9.59; O -2.65 1.80 -9.59; Hf -4.12 3.08 -8.71; O -4.77 -4.87 7.48; O 0.02 -0.85 10.10; Hf 3.65 -2.21 9.21; O -0.06 -0.99 -10.11; O -2.17 -5.75 8.18; O 0.02 1.65 -10.11; O -0.06 1.80 10.09; Hf 3.65 3.08 9.21; O 2.53 -3.50 -9.59; O -2.65 -3.50 -9.59; O -0.06 -3.50 10.09; O -4.77 -5.75 -7.68; O 0.02 -3.64 -10.11; O 2.61 4.44 -9.59; Hf 1.50 5.73 9.21; O 2.54 -0.99 10.61; O -2.65 -0.99 10.61; O -0.06 4.30 -10.11; O 0.02 4.45 10.09; O -2.57 1.66 10.61; Hf -3.69 -4.86 9.21; O 2.61 1.66 10.62; Hf 1.49 0.37 -10.97; Hf 4.08 5.73 -8.71; Hf -1.53 -2.28 -10.97; O -5.16 -0.85 10.09; O 5.12 -0.99 -10.11; O 5.12 1.80 10.09; O -5.16 1.65 -10.11; Hf -1.53 3.02 -10.97; O -2.57 -3.64 10.61; O 2.61 -3.64 10.61; Hf -1.10 0.37 11.48; Hf -3.69 0.37 -10.97; O -2.57 -6.15 -9.59; O 4.73 7.48 -7.68; O 2.54 4.30 10.61; Hf 1.06 -2.28 11.47; Hf 3.65 -2.28 -10.97; Hf 1.06 3.02 11.47; O -5.16 -3.64 -10.11; Hf 3.65 3.02 -10.97; O 5.12 4.30 -10.11; Hf 4.08 0.37 11.47; O -2.18 1.27 -12.02; O 2.14 -1.38 -12.02; Hf -4.12 -2.28 11.47; Hf 1.49 5.67 -10.97; O 3.00 1.27 -12.02; O -3.04 -1.38 -12.02; Hf -1.10 -4.92 11.47; Hf -4.12 3.02 11.47; Hf -3.69 -4.92 -10.97; O 0.41 1.27 12.53; O -0.44 -1.38 12.53; O -2.65 -6.29 10.61; O 0.40 0.38 -12.71; O 2.14 3.92 -12.02; O -2.18 -4.03 -12.02; O -5.16 -6.14 10.09; O -0.44 -2.27 -12.71; O -0.44 3.03 -12.71; O -0.44 3.92 12.53; O 0.41 -4.03 12.53; O 5.12 7.09 10.09; O -2.19 0.38 13.22; Hf 4.08 5.67 11.47; O 4.74 -1.38 12.53; O -4.77 1.27 12.53; O 2.99 0.38 13.22; O 2.15 -2.27 13.22; O -4.78 0.38 -12.71; O 0.40 -4.92 -12.71; O 2.15 3.03 13.22; O -3.03 -2.27 13.22; O 4.74 -2.27 -12.71; Hf 1.06 -1.34 -13.76; Hf -1.10 1.31 -13.76; O -3.03 3.03 13.22; O 4.74 3.03 -12.71; O 4.74 3.92 12.53; O -4.77 -4.03 12.53; O 3.00 6.56 -12.02; O -3.04 -6.67 -12.02; O -2.19 -4.91 13.22; Hf 1.06 3.96 -13.76; Hf -1.10 -3.98 -13.76; Hf 1.49 1.31 14.27; Hf -1.53 -1.34 14.27; Hf 4.08 1.31 -13.76; Hf -4.12 -1.34 -13.76; O -4.78 -4.92 -12.71; O 2.99 5.68 13.22; Hf 3.65 -1.34 14.27; Hf -3.69 1.31 14.27; O 2.59 -0.04 -14.63; O -2.60 -0.04 -14.63; Hf -1.53 3.96 14.27; Hf 1.49 -3.98 14.27; O 2.56 2.61 -14.63; O -2.63 2.61 -14.63; O 2.56 -2.69 -14.63; O -2.63 -2.69 -14.63; O 0.00 -0.04 15.13; Hf 3.65 3.96 14.27; Hf -3.69 -3.98 14.27; O -0.03 2.61 15.13; O -0.03 -2.69 15.13; O 2.59 5.25 -14.63; O -2.59 -5.34 -14.63; Hf 4.08 6.61 -13.76; Hf -4.12 -6.63 -13.76; O 5.18 -0.04 15.13; O 0.00 5.26 15.13; O 5.15 2.61 15.13; O 5.18 5.26 15.13; O 5.15 7.90 15.13"}, "run_times": ["relaxations with the learned potential PET-MAD, which propose the guest's sites, 2 runs (240 to 288 atoms): 379 to 485 s each on 16 vCPUs (AMD EPYC, Intel Xeon).", "r²SCAN relaxation, 17 runs (240 to 288 atoms): 183 to 1,743 s each on 16 vCPUs (AMD EPYC, AMD EPYC 9755, Intel Xeon, Intel Xeon 6975P-C, Intel Xeon Platinum 8259CL).", "drawing starts for a learned potential, 2 runs (240 to 288 atoms): 3 to 4 s each on 4 vCPUs (Intel Xeon).", "relaxations with a learned potential, and not DFT, 2 runs (240 to 288 atoms): 3 to 6 s each on one shared H100.", "r²SCAN single point, with a search for lower electronic states, in the DFT code (240 atoms): 31 s on one H200.", "r²SCAN single point, with a search for lower electronic states, in the DFT code, 9 runs (240 to 288 atoms): 26 to 49 s each on one H100.", "r²SCAN single point, with a search for lower electronic states, in the DFT code (288 atoms): 868 s on 32 vCPUs (Intel Xeon).", "r²SCAN band edges of the perfect crystal (12 atoms): 5 s on 16 vCPUs (AMD EPYC).", "HSE06 stresses of the perfect crystal, for its lattice, in the DFT code (12 atoms): 42 s on 16 vCPUs (AMD EPYC).", "HSE06 single point, with a search for lower electronic states, in the DFT code, 3 runs (288 atoms): 122 to 135 s each on one H100.", "HSE06 band edges of the perfect crystal (12 atoms): 14 s on 16 vCPUs (AMD EPYC).", "r²SCAN electronic permittivity of the perfect crystal (12 atoms): 29 s on 16 vCPUs (AMD EPYC).", "DD-PBE0 stresses of the perfect crystal, for its lattice, in the DFT code (12 atoms): 34 s on 16 vCPUs (AMD EPYC).", "DD-PBE0 single point, with a search for lower electronic states, in the DFT code, 3 runs (288 atoms): 146 to 157 s each on one H100.", "DD-PBE0 band edges of the perfect crystal (12 atoms): 16 s on 16 vCPUs (AMD EPYC).", "PBEsol stresses of the perfect crystal, for its lattice, in the DFT code (12 atoms): 10 s on 16 vCPUs (AMD EPYC).", "PBEsol single point, with a search for lower electronic states, in the DFT code, 3 runs (288 atoms): 21 to 23 s each on one H100.", "PBEsol band edges of the perfect crystal (12 atoms): 4 s on 16 vCPUs (AMD EPYC).", "r²SCAN relaxation, 4 runs (288 atoms): 16 to 21 s each on one H100."]}